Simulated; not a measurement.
{"material": "Fm-3m ScSb(100) on P4/nmm LaCuOSe(102)", "family": "metals on semiconductors and insulators", "design": {"substrate": "LaCuOSe", "film": "ScSb", "fit": 1}, "method": "One abrupt interface between two stoichiometric slabs in vacuum, at 0 K, with the film strained to the substrate. Indices are on the axes of each space group's standard setting. Each crystal was relaxed beforehand in r²SCAN+rVV10 in VASP. The learned potential PET-MAD ranked its faces and endings, and with D3 chose the arrangement, and but for magnetic metals and some other magnets set the film's thinning and inner displacements and each slab's far face, which DFT holds as they are. r²SCAN+rVV10 in our DFT code (PAW, 480 eV, dipole correction) relaxed up to 6 Å on each side of the interface, and the same atoms of each slab alone, for up to three pairs of endings. The values are those of the pair with the highest work of separation less the cost of its two cuts, which is the potential's less what the bare slabs gain in DFT. Band edges are those of the unstrained bulk crystals in HSE06, plus any spin–orbit shift from r²SCAN in VASP, lined up by the atoms' potentials in each slab's middle, and followed to the interface along any field there.", "check_against_measurements": {"summary": "The barriers were compared with published measurements on 249 pairs, whatever face was measured and with a pair's two barriers related by its measured gap, and were 0.45 eV off for electrons and 0.53 for holes (root mean square), with the largest misses on wide gaps. Their differences between two substrates under one metal beat predicting none, though for electrons only narrowly without the gaps of over 5 eV, but those between two metals on one substrate didn't: they were 0.44 eV off against 0.38, though 70% of those measured at 0.2 eV or more had the right sign. The works were compared with those of 62 pairs, mostly from liquid drops on ceramics or glass and then raised by 28% (the median by which the solid metals' calculated surface energies exceed their liquids' measured surface tensions), and were 0.76 J/m² too high on average, most of all on nitrides, SiC and diamond, and their differences were worse than predicting none (1.04 against 0.54 J/m²). The dipole is unchecked. Where two metals' barriers were calculated to differ by 0.65 eV or more, the measured difference was typically a third of that, so a ranking of metals is the calculation's, and may not hold in real contacts. The 25 electron barriers that were calculated at 0.6 eV or less, with 1.5 eV or more for holes, were 0.5 eV too low on average. About a fifth of the library was added after this comparison: most of its magnets, ordered alloys and semimetals, every crystal of over 24 atoms, and those with Pr, Nd or a noble gas. Eleven electron barriers with those metals, seven of them Cr's, were then 0.77 eV off, or 0.43 without Cr on BN, which was 2.2 eV too low. Three more were stopped unfinished.", "properties": {"electron barrier": {"bar": "missed, with an error in a change of substrate of 0.63 eV, against a bar of 0.40 and 1.31 for predicting no change", "least_change_taken_as_resolved": "0.65 eV"}, "hole barrier": {"bar": "missed, with an error in a change of substrate of 0.80 eV, against a bar of 0.40 and 1.71 for predicting no change", "least_change_taken_as_resolved": "0.8 eV"}}, "failed": {"a barrier's change between two metals on one substrate": "an error of 0.44 eV, against a bar of 0.40 and 0.38 for predicting no change", "work of separation": "an error in a change of 1.04 J/m², against a bar of 0.45 and 0.54 for predicting no change"}}, "known_limit": "Against measurements of liquid metals on crystals with a gap, this method's works of separation did worse than predicting no change. They are those of ideal, clean faces, and can be many times the measured ones, above all on diamond, SiC and nitrides.", "warnings": ["Nothing tests how far the two crystals would react in time, or whether this interface could be grown. Other faces, endings or oxygen contents can give very different values."], "substrate": {"formula": "LaCuOSe", "space_group": "P4/nmm", "lattice_lengths_A": [4.043, 4.043, 8.748], "face": "(102)", "cells_in_the_ending": 1, "outer_planes_before_relaxing": "CuO, LaSe at 0.6 Å, LaSe at 0.9 Å, CuO at 1.5 Å", "on_the_relaxed_bare_face": "each element's outermost atom lies at a depth of 0.0 Å for O, 0.4 Å for Se, 0.6 Å for Cu and 0.7 Å for La", "hse06_gap_eV": 2.62, "r2scan_rvv10_gap_without_spin_orbit_coupling_eV": 1.82, "spin_orbit_coupling_included": true, "bare_ionisation_energy_eV": 4.49, "bare_electron_affinity_eV": 1.86}, "film": {"formula": "ScSb", "space_group": "Fm-3m", "lattice_lengths_A": [5.872, 5.872, 5.872], "face": "(100)", "cells_in_the_ending": 1, "outer_planes_before_relaxing": "ScSb, ScSb at 2.9 Å", "on_the_relaxed_bare_face": "each element's outermost atom lies at a depth of 0.0 Å for Sb and 0.3 Å for Sc", "note": "The lattice lengths are the unstrained crystal's, and the bare levels the strained film's.", "bare_work_function_eV": 4.32}, "fit": "3 cells of ScSb(100) on 1 of LaCuOSe(102), with [011] along [010], in 48.2 Å² and 80 atoms; the film is strained by −2.6% and −4.4% in the plane and +1.4% along its normal", "values": {"electron_barrier_eV": 1.63, "hole_barrier_eV": 1.0, "work_of_separation_J_per_m2": 1.22, "shortest_distance_across_A": 2.01, "interface_dipole_eV": 0.83}, "standard_errors": {}, "definitions": {"electron_barrier_eV": "The substrate's conduction edge less the Fermi level.", "hole_barrier_eV": "The Fermi level less the substrate's valence edge.", "work_of_separation_J_per_m2": "The energy to part the interface into two relaxed slabs, with the film still strained.", "shortest_distance_across_A": "The shortest distance between an atom of the substrate and one of the film.", "interface_dipole_eV": "How far joining raises the film's levels against the substrate's, from where a common vacuum level puts them."}, "search": ["the learned potential PET-MAD, with D3's dispersion, relaxed 32 placings, and has a work of separation of 1.31 J/m² for this one", "LaCuOSe ends, before relaxing and in one cell of its face, in CuO, LaSe at 0.6 Å, LaSe at 0.9 Å, CuO at 1.5 Å", "ScSb ends, before relaxing and in one cell of its face, in ScSb, ScSb at 2.9 Å"], "other_endings": [], "bonding": "shortest distance across 2.01 Å (Sc–O, the film's atom first); contacts within 1.17 times their covalent radii and 0.7 Å of both atoms' shortest: Sc–O 2.1 per nm² at 2.01 Å, Sb–Cu 4.2 per nm² at 2.80–2.90 Å, Sc–Se 2.1 per nm² at 2.82 Å, Sc–Cu 4.2 per nm² at 2.98–3.02 Å, Sb–La 6.2 per nm² at 3.30–3.58 Å", "structure": {"cell_A": [[4.043, 0.0, 0.0], [0.0, 11.912, 0.0], [0.0, 0.0, 44.8]], "symbols": "Cu O Se La La Se Cu O Cu O Se La La Se Cu O Cu O Se La La Se Cu O Cu O Se La La Se Cu O Cu O Se La La Se Cu O Cu O Se La La Se Cu O Cu O Se La La Se Cu O Sc Sb Sc Sb Sc Sb Sc Sb Sc Sb Sc Sb Sc Sb Sc Sb Sc Sb Sc Sb Sc Sb Sc Sb", "substrate_atoms": 56, "positions_from_the_learned_potential_A": [[0.0, 7.51, 7.58], [0.0, 1.4, 7.06], [4.04, 9.9, 7.42], [4.04, 3.62, 7.74], [2.02, 0.49, 7.81], [2.02, 6.24, 7.82], [2.02, 8.87, 8.5], [2.02, 2.75, 8.5], [0.01, 10.06, 9.88], [4.04, 4.1, 9.99], [0.0, 0.61, 10.44], [4.04, 6.41, 10.61], [2.02, 3.21, 10.86], [2.02, 9.0, 10.97], [2.02, 11.44, 11.42], [2.02, 5.49, 11.44], [0.0, 0.94, 12.92], [0.0, 6.89, 12.92], [0.0, 3.39, 13.4], [0.0, 9.17, 13.56], [2.02, 5.99, 13.76], [2.02, 11.77, 13.92], [2.02, 2.31, 14.4], [2.02, 8.26, 14.4], [0.0, 3.68, 15.89], [0.0, 9.64, 15.89], [0.0, 6.13, 16.37], [0.0, 0.0, 16.53], [2.02, 8.73, 16.73], [2.02, 2.6, 16.88], [2.02, 5.05, 17.37], [2.02, 11.01, 17.37], [0.0, 6.42, 18.86], [0.0, 0.47, 18.86], [0.0, 8.88, 19.34], [0.0, 2.75, 19.5], [2.02, 11.47, 19.69], [2.02, 5.34, 19.85], [2.02, 7.8, 20.34], [2.02, 1.84, 20.34], [0.0, 9.14, 21.83], [4.04, 3.25, 21.79], [0.01, 11.61, 22.26], [4.04, 5.52, 22.41], [2.01, 2.31, 22.65], [2.02, 8.11, 22.89], [2.04, 10.56, 23.24], [2.02, 4.63, 23.25], [0.02, 11.87, 24.73], [0.0, 6.02, 24.79], [3.99, 2.4, 25.21], [0.01, 8.25, 25.53], [2.02, 5.0, 25.52], [2.03, 10.83, 25.77], [2.0, 1.35, 26.55], [2.05, 7.28, 26.46], [0.06, 9.07, 37.36], [2.08, 11.05, 37.74], [2.08, 11.04, 34.63], [0.06, 9.06, 34.51], [0.05, 9.06, 31.58], [2.08, 11.05, 31.59], [2.07, 11.05, 28.56], [0.04, 9.09, 28.7], [0.06, 5.09, 37.36], [2.08, 7.08, 37.74], [2.08, 7.07, 34.63], [0.06, 5.09, 34.51], [0.05, 5.12, 31.51], [2.07, 7.08, 31.59], [2.06, 7.12, 28.49], [0.04, 5.04, 28.46], [0.06, 1.12, 37.36], [2.08, 3.11, 37.74], [2.08, 3.1, 34.63], [0.06, 1.12, 34.51], [0.06, 1.1, 31.55], [2.08, 3.11, 31.72], [2.07, 3.1, 28.93], [0.05, 1.14, 28.52]], "relaxed_positions_A": [[0.0, 7.51, 7.58], [0.0, 1.4, 7.06], [4.04, 9.9, 7.42], [4.04, 3.62, 7.74], [2.02, 0.49, 7.81], [2.02, 6.24, 7.82], [2.02, 8.87, 8.5], [2.02, 2.75, 8.5], [0.01, 10.06, 9.88], [4.04, 4.1, 9.99], [0.0, 0.61, 10.44], [4.04, 6.41, 10.61], [2.02, 3.21, 10.86], [2.02, 9.0, 10.97], [2.02, 11.44, 11.42], [2.02, 5.49, 11.44], [0.0, 0.94, 12.92], [0.0, 6.89, 12.92], [0.0, 3.39, 13.4], [0.0, 9.17, 13.56], [2.02, 5.99, 13.76], [2.02, 11.77, 13.92], [2.02, 2.31, 14.4], [2.02, 8.26, 14.4], [0.0, 3.68, 15.89], [0.0, 9.64, 15.89], [0.0, 6.13, 16.37], [0.0, 0.0, 16.53], [2.02, 8.73, 16.73], [2.02, 2.6, 16.88], [2.02, 5.05, 17.37], [2.02, 11.01, 17.37], [0.0, 6.42, 18.86], [0.0, 0.47, 18.86], [0.0, 8.88, 19.34], [0.0, 2.75, 19.5], [2.02, 11.47, 19.69], [2.02, 5.34, 19.85], [2.02, 7.8, 20.34], [2.02, 1.84, 20.34], [0.0, 9.14, 21.83], [4.04, 3.24, 21.8], [0.01, 11.6, 22.27], [4.04, 5.51, 22.44], [2.02, 2.3, 22.66], [2.03, 8.1, 22.87], [2.03, 10.56, 23.27], [2.02, 4.62, 23.27], [0.02, 11.87, 24.74], [0.01, 6.02, 24.8], [4.0, 2.4, 25.21], [0.02, 8.25, 25.52], [2.03, 5.0, 25.56], [2.04, 10.82, 25.77], [2.0, 1.36, 26.53], [2.04, 7.28, 26.46], [0.05, 9.07, 37.4], [2.08, 11.05, 37.78], [2.08, 11.05, 34.66], [0.06, 9.06, 34.55], [0.05, 9.05, 31.61], [2.08, 11.05, 31.62], [2.06, 11.05, 28.58], [0.04, 9.1, 28.71], [0.05, 5.1, 37.4], [2.08, 7.08, 37.78], [2.08, 7.08, 34.66], [0.06, 5.09, 34.55], [0.05, 5.12, 31.57], [2.08, 7.07, 31.62], [2.06, 7.13, 28.47], [0.04, 5.04, 28.48], [0.05, 1.13, 37.4], [2.08, 3.11, 37.78], [2.08, 3.11, 34.66], [0.06, 1.12, 34.55], [0.06, 1.1, 31.59], [2.08, 3.11, 31.75], [2.07, 3.09, 28.95], [0.05, 1.16, 28.52]], "largest_force_eV_per_A": 0.063}, "run_times": ["structure search with the learned potential PET-MAD and D3 (80 atoms): 118 s on 16 vCPUs (AMD EPYC).", "r²SCAN+rVV10 potentials and edges of a bulk crystal in our DFT code (8 atoms): 5 s on 16 vCPUs (AMD EPYC).", "HSE06 band edges of a bulk crystal in our DFT code (8 atoms): 14 s on 16 vCPUs (Intel Xeon).", "r²SCAN+rVV10 relaxation of a slab in our DFT code, 3 runs (24 to 80 atoms): 24 to 188 s each on 16 vCPUs (AMD EPYC).", "r²SCAN+rVV10 single point of a slab in our DFT code, 3 runs (24 to 80 atoms): 44 to 433 s each on 16 vCPUs (AMD EPYC, Intel Xeon)."]}